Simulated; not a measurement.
{"formula": "BaYPd10", "space_group": "Pmmm", "property": "orbital make-up of the electronic states", "method": {"name": "r²SCAN, with Löwdin's projections of the states", "program": "our DFT code", "known_error": "In our tests on 61 crystals, our DFT code and VASP agreed within 0.05 eV on a centre and 1 point on a share nine times in ten, but another choice of orbitals often changes a share by 10 to 60% of itself, and typically moves a centre by 0.1 eV, or by 0.3 for an early metal's d and 0.7 for a metal's p."}, "notes": ["Our DFT code projects the states on free atoms' orbitals, made orthogonal by Löwdin's method, and our own script averages over energy, so counts and shares are approximate.", "A shell's centre is the mean energy of the middle 80% of its filled states, over all its element's atoms, and its marks are the means around their 10% and 90% points. Its count includes its share of the bonds, so a formally empty shell has one too.", "Energies are from the Fermi level, and states are counted down to −12 eV, or −17 for Ba 5p and Y 4d. A shell may have gaps between its marks, so its centre is a mean and needn't be a level. Weight in a distant band can pull a mark far out, and the centre too.", "Densities of states are of both spins, and are converged to about 5%, except beside narrow peaks and in dips. Those at the Fermi level are averaged over about 0.1 eV, so beside a steep edge they take in its tail.", "The rest of the states lies in shells that aren't named, such as most elements' outer s, or in no orbital, as between the atoms. Most metals' empty p shells aren't projected on, so their neighbours' counts and shares take in part of that weight.", "The empty d shell of Ba is projected on for the shares, and not for the counts.", "The d shells of Ba and Y are wide enough to take in part of the neighbours' states, so their weight in the filled states and at the Fermi level can be too high.", "These states are calculated without spin–orbit coupling, which would split Ba 5p."], "structure": {"cell": {"a": 4.458, "b": 5.346, "c": 9.333}, "sites": [["Ba", "1a", 0, 0, 0], ["Y", "1g", 0, 0.5, 0.5], ["Pd", "1d", 0.5, 0, 0.5], ["Pd", "1f", 0.5, 0.5, 0], ["Pd", "2q", 0, 0, 0.3448], ["Pd", "2r", 0, 0.5, 0.1868], ["Pd", "4v", 0.5, 0.2528, 0.258]], "relaxed_in": "r²SCAN", "starting_structure": "a guess, made by putting other elements into a known structure and scaling its cell"}, "values": {"filled_shells": {"Ba 5p": {"electrons_per_atom": 6.0, "centre_eV": -12.76, "lower_mark_eV": -12.8, "upper_mark_eV": -11.5}, "Y 4d": {"electrons_per_atom": 1.7, "centre_eV": -2.64, "lower_mark_eV": -4.4, "upper_mark_eV": -0.7}, "Pd 4d": {"electrons_per_atom": 9.3, "centre_eV": -2.53, "lower_mark_eV": -4.4, "upper_mark_eV": -0.8}}, "states_at_the_fermi_level_per_eV_per_atom": 0.93, "mean_states_per_eV_per_atom_in_ranges_from_the_fermi_level": {"−1.5 to 0 eV": 1.61, "−0.3 to 0 eV": 0.91, "0 to 0.3 eV": 0.73, "0 to 1.5 eV": 0.37}, "shares_at_the_fermi_level_percent": {"Pd 4d": 86, "Y 4d": 2, "Ba 5d": 2, "the rest": 10}, "states_at_the_fermi_level_per_eV_per_atom_of_its_element": {"Ba 5d": 0.19, "Y 4d": 0.23, "Pd 4d": 0.96}}, "ground_state": {"method": "r²SCAN", "program": "our DFT code", "energy_above_hull_meV_per_atom": 36, "magnetic_order": "none"}, "notes_on_the_results": {"notes": ["Within 1.5 eV of the Fermi level the density of states, per eV and atom and averaged over about 0.1 eV, is highest (3.10) at −1.30 eV. Within 1.5 eV of the Fermi level it is lowest (0.26) at +1.30 eV."]}, "run_times": {"this_property": ["Our DFT code, r²SCAN single point with density of states, 2 runs (12 atoms, 224 k-points, 1,260-point k-mesh for the density of states): 51 to 71 s each on 16 vCPUs (Intel Xeon).", "Of these, the runs added for the analysis of the shells (methods run: r²SCAN) used 14 vCPU-minutes.", "Of these, the runs added for the analysis of the Fermi level (methods run: r²SCAN) used 19 vCPU-minutes.", "A calculation may also rest on runs that weren't added for it."]}}